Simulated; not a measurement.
{"formula": "FrOH·H2O", "space_group": "Cmc2_1", "property": "band gap", "method": {"name": "HSE06, without phonons or spin–orbit coupling, but for the values that name the coupling", "program": "dft", "known_error": "In our tests on crystals other than halides to which it gave 4 to 6 eV, HSE06 missed 14 measured band gaps by 0.4 eV on average, nearly always too narrow, and 28 edges of absorption by as much, either way."}, "notes": ["The change that spin–orbit coupling makes to the gap is from HSE06 made self-consistent with it.", "The remaining notes are on the crystal's structure and ground state.", "Nearly all the compounds of Fr from which the hull is built are copies of like elements' compounds, so a missing competing phase is likelier than usual."], "caution": "The crystal's structure or ground state is in some doubt; see the notes after the results.", "values": {"band_gap_eV": 5.49, "gap_type": "direct", "valence_top_at": "Γ", "conduction_bottom_at": "Γ", "least_direct_gap_eV": 5.49, "band_gap_with_spin_orbit_eV": 5.44, "gap_type_with_spin_orbit": "indirect, but nearly direct", "least_direct_gap_with_spin_orbit_eV": 5.46}, "structure": {"cell": {"a": 4.403, "b": 11.689, "c": 6.488}, "sites": [["Fr", "4a", 0, 0.1571, 0], ["O", "4a", 0, 0.1412, 0.4894], ["O", "4a", 0, 0.4607, 0.1121], ["H", "4a", 0, 0.4886, 0.2522], ["H", "8b", 0.1852, 0.0991, 0.541]], "relaxed_in": "r²SCAN", "starting_structure": "a guess, made by putting other elements into another crystal's structure, with its cell estimated from like compounds, by learned potentials and a fit to DFT's volumes"}, "ground_state": {"method": "r²SCAN", "program": "dft", "energy_above_hull_meV_per_atom": 9, "band_gap_eV": 4.5, "band_gap_with_spin_orbit_eV": 4.49, "magnetic_order": "none"}, "notes_on_the_results": {"notes": ["The remaining notes are on the crystal's structure and ground state.", "The crystal lies 9 meV per atom above another structure of this formula, one built by analogy with a form of CsO₂H₃, in space group Amm2."]}, "run_times": {"this_property": ["HSE06 single point with band energies, 2 runs (12 atoms): 7 s (36 k-points, bands at 1 k-point) and 10 s (45 k-points, bands at 7 k-points) on 16 vCPUs (Intel Xeon).", "HSE06+SOC single point with band energies (12 atoms, 36 k-points, bands at 1 k-point): 5.1 min on 32 vCPUs (Intel Xeon).", "Together these used 2.8 vCPU-hours."]}}